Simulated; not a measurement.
{"film": "amorphous In–Ga–Zn oxide (In:Ga:Zn = 2:1:3)", "defect": "an added N₂ molecule", "series": "N₂ molecules in amorphous In–Ga–Zn oxide (In:Ga:Zn = 2:1:3), from site to site", "method": "Plane-wave PAW DFT in our DFT code, at the one k-point (¼, ¼, ¼) and at the film's own fixed lattice. r²SCAN found the structures, with the middle of a smooth cutoff at 330 eV in the searches and then at 540 eV. HSE06, DD-PBE0 and HISS are single points at those structures, at 510 eV. DD-PBE0 has 1/ε∞ = 0.26 of exact exchange, by the film's calculated ε∞, and HISS is a double range-separated hybrid. An even number of electrons was relaxed without spin, and then tested for a lower magnetic state in r²SCAN, but not in the hybrids. \"HSE06, relaxed\" is no single point, but has each structure converged again in HSE06. At each charge DFT relaxed starting structures about the site. Where a first round of those gave a form of the wanted sort, with an even number of electrons, a learned potential proposed more. The lowest form of that sort was taken, which needn't be the lowest in the cell. Where hops were searched, it then settled, step by step, into any lower minimum that it reaches with its charge kept, either over less than 0.2 eV or, if that minimum is no hop away, by a way no higher than its lowest hop. The film wasn't annealed about it. Only whole, neutral N₂ was searched. The first starts lay within about 3.5 Å of the chosen O, and were followed wherever they relaxed to. No dispersion correction was added, which would lower a molecule's energy in the film. Its turning and rattling are treated as harmonic vibrations, which is crude in a wide void. A hop moves the defect by over 1.5 Å, or changes which anions are bonded to each other. It keeps its charge all the way, and in r²SCAN has a barrier back of at least 0.15 eV. Ways on which the charge leaves for a band weren't aimed at, and don't count. A hop may only cross the void that it's in, and leaving that can take several times as much, so the lowest doesn't show how mobile it is. It starts beside its cell's widest void, so the barriers to leaving that are probably higher than those between narrower places. A hop's barrier is r²SCAN's highest saddle over the start, with no zero-point energy or correction for images. Where it has several, those within 0.1 eV of that one were tested too, and some lower ones, as where its prefactor is large. Its rate adds the waiting time over any of them that lengthens the wait by a quarter or more in some method. An untested one may still be the slowest. A rate is along that one way, and counts no time in any minimum but the start. A hop's end may fall further. A single hop may be undone, so these aren't the activation energies of diffusion. Climbing-image nudged elastic bands (NEBs) ran towards the likeliest neighbouring minima. A saddle was sought at each hump, and any that converged was relaxed down both sides, until saddles, or NEBs with no hump, joined the two ends, or a few rounds had run. The lowest hops found are given, with each sort of end in turn. Rates are from harmonic transition-state theory with quantum modes and no thermal expansion, times Skodje and Truhlar's tunnelling factor for a parabolic barrier. A prefactor is one saddle's rate divided by exp(−barrier/kT), so it includes the zero-point energy, which the barrier leaves out. Every method's rate has r²SCAN's prefactor, in which any other mode within 15 cm⁻¹ of zero counts as 15. The modes are the whole cell's, at the lower cutoff. Structures and charges are r²SCAN's. A way that was still unjoined after a few rounds of NEBs was dropped, unless those put it under every joined hop, in which case more were run. In, Ga and Zn count as bonded to O, F or N within 2.65, 2.35 and 2.5 Å, and to Cl within 0.35 more. Two anions are bonded within 2.1 Å, or 2.3 with Cl. A metal's count of O leaves out an added O₂. Its bond to O is broken or made if it passes that length by 0.15 Å on both sides.", "film's_making": "The film is modelled by 7 cubic, periodic and stoichiometric cells of 162 atoms, with no surface and no hydrogen of their own. A learned potential cooled each from a melt, at 10 K/ps from 1,900 to 700 K, at no pressure. 3 more of this film's cells were dropped for beginning to crystallise. r²SCAN relaxed the cells to zero pressure, though a cube keeps a shear stress of about 1 GPa, and aged them: it put a vacancy (neutral, and +2) or a proton at each O, or a hydride beside each metal atom, relaxed, undid that and relaxed again, and kept any form that was over 0.04 eV lower with no O–O or metal–metal bond. A wider search can still find lower ones. A sputtered or ALD film isn't made so, and its structure may differ.", "known_errors": "At 14 sites of seven such defects in two compositions, r²SCAN's search was repeated with about twice the starts and paths. Two, of F and Cl in an O's place, found lower starts and hadn't ended. Of the others' 14 lowest barriers, eight stayed within 0.05 eV, and six fell, by 3 to 23%, so a lower hop is often missed. Converged again in cells four times as large, in r²SCAN at the lower cutoff, 13 barriers moved by 0.06 eV (root mean square; 4% of their mean), and one of them by about 20%. Another, which moves 26 atoms, didn't converge there. At the same structures, 94 r²SCAN barriers, none of them O₂'s, differed in VASP by 0.05 eV (root mean square; 4% of their mean), and the oxide ion's by 9%. Against the RPA at the same structures, 131 barriers of F, Cl, N₂ and the oxide ion differed by 8% in r²SCAN, 4% in HSE06, 5% in DD-PBE0 and 14% in HISS (root mean squares, over their mean of 1.3 eV). These defects' prefactors weren't tested, and nor was the harmonic approximation.", "lab_check": "We know of no measured barrier or rate that is surely this defect's, so these values are unchecked.", "cell": {"atoms": "In24 Ga12 Zn36 O90", "side_Å": 12.63, "film's_density_g/cm³": 6.06}, "site": "cell 2, site 135, an O that was chosen beside its cell's widest void", "charges": [{"charge": "0", "start": {"it_is": "an N₂ molecule", "bonds": ["N–N at 1.100 Å"], "its_anions": [{"atom": "N", "its_metals_(and_how_many_O_each_has)": "Zn at 2.48 Å (4 O)", "Bader_charge_e": -0.11}, {"atom": "N", "its_metals_(and_how_many_O_each_has)": "Zn at 2.41 Å (4 O)", "Bader_charge_e": -0.02}]}, "search": "12 relaxations at neighbouring places, 16 NEBs and 9 saddles, some of which may be the same", "hops": [{"hop": "N₂ moves to another place", "its_move_Å": 3.92, "saddles_on_the_way": 2, "film's_change": {"furthest_move": "N by 4.36 Å", "move_over_0.5_Å": "2 N, 1 Zn and 2 O", "bonds_broken": "2 Zn–O", "bonds_made": "1 Ga–O and 2 Zn–O"}, "saddle": {"its_unstable_mode_moves_most": "N", "bonds": ["N–N at 1.101 Å"], "its_anions": [{"atom": "N", "its_metals_(and_how_many_O_each_has)": "Zn at 2.38 Å (4 O)", "Bader_charge_e": -0.04}, {"atom": "N", "its_metals_(and_how_many_O_each_has)": "Zn at 2.42 Å (4 O)", "Bader_charge_e": -0.07}], "atoms_within_3.5_Å_of_the_moving_N_xyz": "N 0.00 0.00 0.00; N 0.08 -0.77 -0.78; Zn -0.22 -1.73 1.62; O -1.19 1.12 -1.87; O 1.54 -1.91 0.87; O 2.23 1.45 0.33; Zn -2.54 0.09 -1.01; O -1.55 -0.33 2.28; Zn 2.66 -0.33 0.96; Zn 0.52 0.48 -2.80; O 2.25 0.08 -2.24; O -1.23 -3.17 0.60", "imaginary_wavenumber_cm⁻¹": 114}, "end": {"it_is": "an N₂ molecule", "bonds": ["N–N at 1.097 Å"], "its_anions": [{"atom": "N", "its_metals_(and_how_many_O_each_has)": "In at 2.65 Å (5 O)", "Bader_charge_e": -0.07}, {"atom": "N", "its_metals_(and_how_many_O_each_has)": "Zn at 2.48 Å (4 O)", "Bader_charge_e": -0.05}]}, "end_over_the_start_eV": {"r²SCAN": 0.79, "HSE06": 0.82, "DD-PBE0": 0.82, "HISS": 0.88, "HSE06, relaxed": 0.82}, "barrier_eV": {"r²SCAN": 1.67, "HSE06": 1.65, "DD-PBE0": 1.65, "HISS": 1.66, "HSE06, relaxed": 1.65}, "barrier's_range_across_methods": {"eV": 0.02, "percent_of_their_mean": 1}, "zero-point_change_eV": 0.04, "rates": {"100 °C": {"prefactor_THz": 0.57, "log10_of_the_rate_per_second": {"r²SCAN": -10.7, "HSE06": -10.5, "DD-PBE0": -10.5, "HISS": -10.7, "HSE06, relaxed": -10.6}, "range_in_decades": 0.2}, "250 °C": {"prefactor_THz": 0.67, "log10_of_the_rate_per_second": {"r²SCAN": -4.2, "HSE06": -4.1, "DD-PBE0": -4.0, "HISS": -4.2, "HSE06, relaxed": -4.1}, "range_in_decades": 0.2}, "400 °C": {"prefactor_THz": 0.72, "log10_of_the_rate_per_second": {"r²SCAN": -0.6, "HSE06": -0.5, "DD-PBE0": -0.5, "HISS": -0.6, "HSE06, relaxed": -0.5}, "range_in_decades": 0.1}}}], "barriers_of_the_other_hops_that_were_found,_in_r²SCAN_at_the_lower_cutoff_eV": [1.68, 1.95]}], "note_on_the_runs": "A run of rough relaxations has up to four, with the time of all and the steps of the longest.", "run_times": ["rough r²SCAN relaxations of a search, in our DFT code, 3 runs (164 atoms): 522 to 732 s each on 4 vCPUs (AMD EPYC 9755).", "rough r²SCAN bands, with their saddles and descents, in our DFT code, 16 runs (164 atoms): 363 to 5,253 s each on 4 vCPUs (AMD EPYC, AMD EPYC 9755, Intel Xeon).", "r²SCAN saddle search and single point, in our DFT code (164 atoms): 290 s on 8 vCPUs (AMD EPYC 9755).", "single points in HSE06, DD-PBE0, HISS, with the search for lower states, in our DFT code, 2 runs (164 atoms): 38 to 39 s each on one H100.", "HSE06 saddle search and single point, in our DFT code (164 atoms): 32 s on one H100.", "r²SCAN relaxation and single point, in our DFT code (164 atoms): 235 s on 8 vCPUs (AMD EPYC).", "HSE06 relaxation and single point, in our DFT code (164 atoms): 23 s on one H100.", "the whole cell's rough r²SCAN force constants, by finite differences, in our DFT code, 2 runs (164 atoms): 180 to 307 s each on one H100."]}